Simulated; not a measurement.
{"capacitor": "A film of polar (Pca2₁) Hf₀.₅Zr₀.₅O₂ (001), 8 cation planes thick, at the polar bulk's lattice, between Zr(0001) electrodes, polarised upwards, with one O moved from the film's outermost layer into the electrode at the bottom face", "model": "It's a periodic stack at 0 K, which starts as one domain with abrupt, coherent interfaces, though the search may move their outermost anions. One slab of the electrode joins the film's top to the next image's bottom, which shorts the capacitor. The cell's area is 79.2 Å², each plane has 6 of the film's cations, and the electrodes are strained onto it. The alloy is one ordered arrangement, with the same composition in every layer, so its gap can differ from a random alloy's. Unless a change is named, the film starts stoichiometric, with each face ending in half of a plane of O, one for each outermost cation. Polarisation is counted from the cubic fluorite's, with every O kept between its two planes of cations.", "method": "Plane-wave PAW DFT in VASP 6.6.1 at 520 eV, with 2 irreducible k-points, Gaussian smearing of 0.15 eV and no spin. For each face the learned potential PET-MAD proposed structures, from a basin-hopping search of the registry and the outermost atoms' places, at one orientation of the electrode. Where it found several low ones, they were ranked by three DFT steps each, in a film of 6 cation planes whose middle was held as in the bulk. The whole stack's atoms and its third cell vector were then relaxed in r²SCAN+rVV10, with PET-MAD proposing the steps. Every other method is a single point on that structure. In that relaxed stack PET-MAD tried 18 anions to take and 24 places for the atom. After three DFT steps its best starts had 0.14 eV and 0.00 eV over the one that was relaxed in r²SCAN+rVV10, as a neutral cell. The defect repeats every 79 Å² (1.3×10¹⁴ cm⁻²), with its nearest image 5.2 Å away. A defect can trade electrons with the electrodes, and a charged one is then a sheet of charge, which can cost more than a dilute one would. No atom enters or leaves the cell. Where atoms took each other's sites, the defect is given where it ended. The emptied site is carried with the cation planes beside it. The bands' shifts are those of the electrostatic potential at the cations. A barrier is the distance from the Fermi level to the film's band edge, extrapolated to its outermost cations along the straight line of the electrostatic potential at its middle's atoms, whose slope is the field. In a polar (001) fluorite that line is fitted with a tail from each face, which falls to 31% a plane, so its field is the one that the middle would have without the faces' distortions. r²SCAN+rVV10's edges are those of a crystal that repeats the film's middle, on a Γ-centred mesh and without spin–orbit coupling. A layer's offset is null where it lacks a fifth or more of the bulk's anions. The outermost layer has the O on both sides of the outermost cations.", "known_errors": "Against measurements of which electrode takes more oxygen from Hf₀.₅Zr₀.₅O₂, three of four pairs are in the right order, which just misses our mark. TiN rightly comes before RuO₂, Mo and Pt, but W wrongly comes after Pt, by 0.3 eV (9%). Faces of nearly the same energy can have very different barriers, and the search can miss a lower one. Between HfO₂, Hf₀.₅Zr₀.₅O₂ and ZrO₂ on one electrode, beyond the usual shift between those films, 30% of the barriers differed by over 0.25 eV (14% of their mean), and the worst by 2.5 eV, which can reverse the change on switching. So such a difference may come from the face that was found, and not from the film or electrode.", "numerical_checks": "The relaxation took 5 DFT points, and left a largest force of 0.025 eV/Å. A single point with spin ended with no moment over 0.05 µB.", "doubts": ["The electrode is strained by up to 6.6%.", "Some of these results are doubtful; see the notes after them."], "the_film's_bulk": {"lattice": "stress-free", "atoms_in_its_cell": 12, "that_cell's_r²SCAN+rVV10_edges_A": [5.245, 5.035, 5.057], "angles_deg": [90.0, 90.0, 90.0], "gaps_eV": {"r²SCAN+rVV10": 4.59, "PBEsol": 4.03, "LDA": 3.97, "RPBE": 4.14, "TASK": 5.33, "HSE06": 5.75}, "the_polar_phase's_r²SCAN+rVV10_polarisation_across_the_film_uC_per_cm2": 54.7, "its_PBEsol_optical_permittivity": 5.22}, "the_electrodes": {"crystal": "hcp Zr", "face": "Zr(0001)", "r²SCAN+rVV10_bulk_a_b_c_A": [3.236, 3.236, 5.14], "principal_strains_to_fit_the_film_percent": [-6.4, -6.6], "atomic_planes": 4, "atoms_in_its_first_plane": {"Zr": 10}}, "energy_to_make_it_eV": {"r²SCAN+rVV10": -0.01, "PBEsol": -0.17, "LDA": -0.28, "RPBE": 0.14, "the_methods_agree_in_sign": "no", "PBEsol_on_a_finer_k-mesh": -0.17}, "without_the_defect": {"outcome": "It stays polar, with 111% of the bulk's polarisation across its middle.", "r²SCAN+rVV10_barriers_at_the_bottom_and_top_eV": {"for_electrons": [0.84, 1.44], "for_holes": [3.77, 3.17]}, "r²SCAN+rVV10_upward_field_MV_per_cm": 3.4}, "r²SCAN+rVV10_surroundings": {"the_emptied_site": {"height_above_the_bottom_cation_plane_A": -1.51, "its_nearest_atoms_before_A": "Zr 2.14; Zr 2.21; Zr 2.28; Zr 2.44; Hf 2.62; O 2.72; O 2.87; O 2.88", "and_after_A": "Zr 2.01; Zr 2.01; Zr 2.17; Zr 2.62; Hf 2.64; O 2.68; O 2.82; O 2.83"}, "the_moved_or_added_atom": {"height_above_the_bottom_cation_plane_A": -4.33, "its_nearest_atoms_A": "Zr 2.16; Zr 2.21; Zr 2.22; Zr 2.23; Zr 2.23; Zr 2.27", "Bader_charge_e": -1.49, "depth_past_the_electrode's_first_plane_of_metal_A": 1.57}, "electrons_that_the_electrode's_own_atoms_gain_at_the_bottom_and_top_by_Bader": [-0.54, -0.03], "cation_planes_from_the_bottom": {"height_A": [0.0, 2.48, 5.0, 7.53, 10.05, 12.57, 15.08, 17.53], "cations'_offset_above_their_layer's_anions_A": [null, 0.32, 0.32, 0.32, 0.32, 0.32, 0.33, null], "that_offset_in_the_bulk_A": [0.29, 0.29, 0.29, 0.29, 0.29, 0.29, 0.29, 0.29], "states_at_the_Fermi_level_per_eV_and_cation": [0.18, 0.0094, 0.00066, 0.00011, 0.00015, 0.0017, 0.021, 0.26], "cations'_mean_Bader_charge_e": [2.17, 2.66, 2.67, 2.67, 2.67, 2.67, 2.66, 2.01], "that_offset_without_the_defect_A": [null, 0.32, 0.32, 0.32, 0.32, 0.32, 0.33, null], "the_defect's_shift_of_the_bands_against_the_Fermi_level_eV": [0.09, 0.04, 0.03, 0.03, 0.02, 0.01, 0.01, 0.0]}}, "r²SCAN+rVV10_structure": {"formula": "O96Hf24Zr64", "cell_A": [[5.245, 0.0, 0.0], [0.005, 15.105, 0.0], [2.33, 7.104, 31.289]], "only_these_atoms_are_printed": "those within 4.5 Å of the defect", "the_emptied_site_x_y_z_A": [3.85, 8.57, -1.51], "atoms_x_y_z_A": "Zr 3.69 5.18 -8.53; Zr 3.15 2.23 -7.63; Zr 2.10 5.12 -5.78; Zr 4.76 3.72 -5.76; Zr 4.68 9.99 -5.62; Zr 4.61 6.83 -5.59; Zr 1.95 8.37 -5.25; Zr 4.17 0.82 -4.85; Zr 1.55 1.95 -4.83; O 3.80 5.12 -4.33; Zr 0.59 11.36 -3.19; Zr 0.32 5.16 -3.09; Zr 2.91 6.61 -2.98; Zr 2.91 3.63 -2.92; Zr 3.00 9.89 -2.78; Zr 0.14 8.21 -2.75; Zr 0.14 2.37 -2.05; O 4.22 11.37 -1.76; O 1.35 6.76 -1.56; O 1.23 9.63 -1.40; O 1.21 4.15 -1.37; Hf 5.16 5.50 -0.10; Hf 5.02 10.43 -0.05; Zr 2.35 8.04 -0.02; O 3.36 6.39 0.60; O 3.29 11.36 0.70; O 0.68 7.08 0.83; O 3.97 9.01 1.13; O 1.32 9.46 1.22; Hf 0.12 8.12 2.52"}, "notes_on_the_results": {"doubts": ["In this stack, the bottom electrode's planes 1, 2 and 3, counted from the film, rearranged, with atoms up to 0.5 Å (rms) from its crystal's sites.", "In this stack, the top electrode's planes 1, 2 and 3, counted from the film, rearranged, with atoms up to 0.5 Å (rms) from its crystal's sites.", "In the capacitor that it's compared with, the bottom electrode's planes 1, 2 and 3, counted from the film, rearranged, with atoms up to 0.5 Å (rms) from its crystal's sites.", "In the capacitor that it's compared with, the top electrode's planes 1, 2 and 3, counted from the film, rearranged, with atoms up to 0.5 Å (rms) from its crystal's sites."]}, "run_times": ["r²SCAN+rVV10 relaxation of the film's bulk crystal in VASP (12 atoms): 974 s on 32 vCPUs (AMD EPYC).", "r²SCAN+rVV10, PBEsol, LDA, RPBE, TASK band edges of the film's bulk crystal in VASP (12 atoms): 110 s on 32 vCPUs (AMD EPYC).", "HSE06 band edges of the film's bulk crystal in VASP (12 atoms): 2,856 s on 32 vCPUs (AMD EPYC).", "r²SCAN+rVV10 Berry phases and PBEsol optical permittivity of the film's bulk crystal in VASP (12 atoms): 1,084 s on 32 vCPUs (AMD EPYC).", "r²SCAN+rVV10 relaxation of an electrode's bulk crystal in VASP (2 atoms): 716 s on 16 vCPUs (AMD EPYC).", "search for an interface's structure with the learned potential PET-MAD, 2 runs (112 atoms): 458 to 530 s each on 32 vCPUs (AMD EPYC, Intel Xeon).", "first relaxation of a capacitor with the learned potential PET-MAD, 8 runs (148 to 184 atoms): 21 to 42 s each on 8 vCPUs (AMD EPYC, Intel Xeon).", "r²SCAN+rVV10 relaxation of a capacitor in VASP, with steps from PET-MAD, 12 runs (148 to 184 atoms): 1,615 to 6,374 s each on 32 vCPUs (AMD EPYC, Intel Xeon).", "search for a defect's site with the learned potential PET-MAD (184 atoms): 277 s on 32 vCPUs (AMD EPYC).", "r²SCAN+rVV10 single point of a capacitor in VASP, with Bader charges by critic2, 2 runs (184 atoms): 1,573 to 2,439 s each on 32 vCPUs (Intel Xeon).", "PBEsol, LDA, RPBE single points of a capacitor in VASP, 2 runs (184 atoms): 2,058 to 2,306 s each on 32 vCPUs (AMD EPYC, Intel Xeon).", "PBEsol single point of a capacitor in VASP, 2 runs (184 atoms): 1,007 to 1,462 s each on 32 vCPUs (AMD EPYC, Intel Xeon).", "r²SCAN+rVV10 single point of a capacitor with spin in VASP, 2 runs (184 atoms): 3,758 to 5,201 s each on 32 vCPUs (AMD EPYC, Intel Xeon).", "TASK single point of a capacitor in VASP (184 atoms): 2,832 s on 32 vCPUs (AMD EPYC).", "r²SCAN+rVV10 band edges and Berry phase of a crystal that repeats the film's middle in VASP (12 atoms): 110 s on 32 vCPUs (AMD EPYC)."]}